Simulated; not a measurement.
{"material": "amorphous Si₈₇Al₁₃ oxynitride with 33% N", "family": "silicate, aluminate and oxynitride glasses", "design": {"Al": 13, "Mg": 0, "Sr": 0, "La": 0, "Y": 0, "Sc": 0, "Ta": 0, "Ti": 0, "nitrogen": 33}, "nominal_atomic_percent": {"Si": 32.7, "Al": 4.88, "O": 41.82, "N": 20.6}, "method": "One small cell of this glass, which a learned potential quenched from the melt. r²SCAN in the DFT code relaxed the atoms without spin, in a cell whose volume the potential had set, and HSE06 was run on the result. A gap lies between a cell's highest filled and lowest empty levels at Γ, so tail and defect states count. The formation energy is from the elements' crystals and O₂ and N₂ molecules, with no correction. The quench is many orders of magnitude faster than any real melt's, and the glass has no hydrogen or pores, so a deposited film may be denser or lighter. This composition may crystallise, unmix or lose nitrogen when it is really melted.", "check_against_measurements": "None of these values has been checked against measurements.", "atoms_in_the_cell": {"Al": 4, "N": 16, "O": 32, "Si": 25}, "shows_crystalline_order": false, "formation_energy_ev_per_atom": -2.223, "r2scan_gap_ev": 3.886, "hse06_gap_ev": 4.854, "relaxation": {"converged": true, "steps": 6, "energy_change_ev": -0.087, "largest_force_left_ev_per_angstrom": 0.026}, "structure_from_the_learned_potential": {"cubic_cell_side_angstrom": 9.938, "positions_angstrom": {"Al": [[5.847, 3.061, 5.337], [1.385, 4.547, 3.649], [8.674, 7.612, 4.357], [7.522, 1.701, 9.931]], "N": [[1.236, 8.284, 8.012], [3.428, 1.095, 1.001], [4.614, 4.827, 8.016], [3.592, 2.448, 8.655], [3.58, 9.737, 7.411], [0.333, 7.807, 3.436], [9.826, 7.39, 5.797], [4.57, 3.993, 0.767], [8.141, 2.423, 1.645], [1.422, 3.831, 7.461], [9.418, 5.909, 8.197], [4.229, 2.287, 5.813], [1.638, 9.578, 1.787], [5.088, 5.911, 2.827], [2.114, 5.109, 9.371], [1.713, 3.037, 4.706]], "O": [[1.865, 5.891, 4.62], [2.537, 5.098, 2.149], [4.434, 7.166, 6.57], [1.84, 1.272, 6.76], [5.227, 9.329, 5.325], [5.617, 1.844, 1.812], [6.573, 1.497, 4.189], [6.039, 2.609, 9.391], [7.575, 6.282, 4.081], [0.938, 2.239, 1.315], [6.967, 5.11, 9.494], [9.599, 4.001, 9.935], [8.48, 1.861, 8.502], [6.613, 3.774, 3.621], [5.51, 5.004, 5.371], [9.921, 4.288, 2.669], [7.643, 8.994, 4.269], [1.114, 7.043, 0.958], [7.716, 7.668, 9.121], [2.593, 8.365, 5.189], [3.83, 6.857, 0.739], [3.25, 0.882, 3.726], [7.007, 3.096, 6.599], [9.423, 2.275, 6.099], [1.325, 0.694, 9.142], [6.382, 7.76, 1.37], [6.836, 6.215, 7.182], [4.224, 8.67, 2.564], [7.391, 0.534, 6.446], [7.013, 0.074, 0.162], [4.001, 3.448, 3.438], [8.976, 8.63, 1.267]], "Si": [[2.377, 6.094, 0.761], [1.883, 9.765, 7.883], [3.008, 4.046, 8.319], [6.843, 2.34, 2.72], [6.301, 5.411, 3.914], [0.526, 8.288, 1.862], [6.697, 0.033, 5.062], [0.179, 7.262, 7.394], [7.533, 8.564, 0.526], [5.601, 4.257, 9.338], [1.301, 7.396, 4.764], [4.583, 2.234, 0.458], [3.239, 0.017, 2.357], [9.618, 3.271, 1.47], [8.074, 1.944, 6.965], [3.227, 2.351, 4.41], [3.948, 8.651, 6.099], [7.743, 6.183, 8.525], [1.725, 0.982, 0.721], [3.622, 1.529, 7.207], [1.035, 2.69, 6.224], [0.555, 4.662, 8.756], [4.918, 7.366, 1.879], [4.129, 4.579, 2.281], [5.299, 5.843, 6.821]]}}, "structure_relaxed_by_dft": {"cubic_cell_side_angstrom": 9.938, "positions_angstrom": {"Al": [[5.866, 3.07, 5.336], [1.368, 4.574, 3.672], [8.667, 7.636, 4.364], [7.52, 1.688, 9.934]], "N": [[1.294, 8.228, 8.049], [3.438, 1.079, 0.992], [4.611, 4.82, 8.005], [3.587, 2.446, 8.662], [3.608, 9.74, 7.427], [0.321, 7.825, 3.443], [9.799, 7.437, 5.825], [4.564, 3.991, 0.759], [8.142, 2.419, 1.636], [1.425, 3.841, 7.468], [9.421, 5.914, 8.205], [4.244, 2.295, 5.803], [1.652, 9.556, 1.759], [5.094, 5.908, 2.819], [2.115, 5.112, 9.387], [1.715, 3.051, 4.711]], "O": [[1.815, 5.907, 4.667], [2.541, 5.128, 2.164], [4.436, 7.164, 6.548], [1.88, 1.294, 6.755], [5.216, 9.338, 5.314], [5.617, 1.852, 1.805], [6.578, 1.51, 4.184], [6.016, 2.587, 9.383], [7.58, 6.282, 4.085], [0.952, 2.225, 1.303], [6.961, 5.096, 9.487], [9.607, 3.984, 9.929], [8.463, 1.838, 8.501], [6.612, 3.778, 3.625], [5.513, 5.002, 5.371], [9.931, 4.276, 2.665], [7.614, 9.002, 4.229], [1.1, 7.03, 0.981], [7.719, 7.67, 9.113], [2.58, 8.382, 5.216], [3.829, 6.874, 0.739], [3.229, 0.884, 3.716], [7.026, 3.101, 6.596], [9.437, 2.268, 6.123], [1.327, 0.676, 9.119], [6.392, 7.745, 1.368], [6.833, 6.229, 7.187], [4.239, 8.675, 2.564], [7.385, 0.532, 6.43], [7.002, 0.062, 0.17], [3.986, 3.429, 3.399], [8.98, 8.638, 1.256]], "Si": [[2.375, 6.116, 0.766], [1.915, 9.724, 7.9], [2.997, 4.048, 8.333], [6.843, 2.343, 2.709], [6.303, 5.412, 3.912], [0.515, 8.29, 1.872], [6.692, 0.04, 5.045], [0.182, 7.27, 7.408], [7.537, 8.559, 0.524], [5.595, 4.238, 9.324], [1.274, 7.426, 4.785], [4.571, 2.225, 0.459], [3.237, 0.006, 2.352], [9.633, 3.253, 1.468], [8.075, 1.931, 6.964], [3.221, 2.35, 4.407], [3.95, 8.657, 6.098], [7.743, 6.174, 8.531], [1.744, 0.963, 0.698], [3.613, 1.538, 7.2], [1.042, 2.691, 6.233], [0.556, 4.669, 8.76], [4.92, 7.369, 1.874], [4.117, 4.587, 2.273], [5.301, 5.848, 6.823]]}}, "run_times": ["a learned potential's quench at 7 K/ps in LAMMPS, 4 melts to a run, 4 runs (399 to 402 atoms): 4,190 to 4,962 s each on 4 vCPUs (AMD EPYC).", "a learned potential's quench of 6 small cells in LAMMPS (80 atoms): 216 s on 4 vCPUs (AMD EPYC).", "r²SCAN relaxation, 6 runs (77 to 80 atoms): 19 to 56 s each on 16 vCPUs (Intel Xeon).", "r²SCAN single point, 6 runs (77 to 80 atoms): 6 to 20 s each on 16 vCPUs (Intel Xeon).", "HSE06 single point, 6 runs (77 to 80 atoms): 17 to 38 s each on 16 vCPUs (Intel Xeon)."]}